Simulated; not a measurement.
{"series": "Selective deposition: HfCl₄ [hafnium tetrachloride] on a layer of each inhibitor on TiN(111), with a full layer of O in the places of the next N, and H on one O in three", "what_changes": "the inhibitor", "about": "These values are gathered from the members' own records, and the series may have further members that aren't given here. A pair of members is compared in the methods that have both. The methods disagree on it if two put it in opposite orders, each by more than any stated margin, and it's otherwise too close to tell if one is within that margin. Signs are counted likewise. A percentage is null where the mean size is within the margin. Agreement between methods doesn't show that they're right.", "quantities": [{"quantity": "the whole precursor's adsorption energy on the full layer, in eV", "methods_and_checks": ["Plane-wave PAW DFT on slabs in the DFT code. Learned potentials proposed the structures, r²SCAN+rVV10 converged them, and any other method is a single point on those. Energies have no zero-point terms. Each member has the fastest of its searched reactions, by transition-state theory at 250 °C and 10 Pa, so the sort can change along the series. A product can fall back until its by-product leaves, or until a further step uses it up, which is assumed to take a second. An H atom that splits off an arriving molecule on a metal is assumed not to return. The layer is one packing in a small periodic cell, on an ideal slab, and a missing molecule repeats in every cell. A real layer has a range of gaps, and boundaries and dirt, and can spread aside to make room. A co-reactant can also change it, as by hydrolysing a silane's remaining ligands. So these numbers don't say whether a real film grows. No barrier in a layer has been checked against a measurement. Forty cases on layers were searched again, from another seed and with twice the effort. In r²SCAN+rVV10, 76 bound states moved by 0.06 eV on average (5% of the binding), and three were lower by 0.2 to 0.9 eV. 126 reactions' tops moved by 0.15 eV (13% of their mean distance from the gas's level): 12 were lower by 0.2 to 1.3 eV, and 14 higher by 0.2 to 1.0. So the fastest rate at 250 °C moved over a hundredfold on 17 of 75 faces. Both searches share their potentials and their rules for sites, and can miss the same path. These are calculated steps on ideal slabs, and no forecast of whether or where a film grows, even where the methods agree. A rule that we built on such steps called 22 of 50 published cases of selective deposition rightly (44%), where always saying “no selectivity” gets 25. Our oxidised TiN ends in a closed, ordered layer, in which each O is bonded to three Ti, with no terminal OH or open Ti. In r²SCAN+rVV10 at 250 °C, eight inhibitors reacted 3 to 26 decades more slowly on it than on our amorphous TiO₂, so a real, disordered oxide on TiN may be far more reactive."], "members": [{"member": "Si(nPr)(OMe)₃ [trimethoxy(propyl)silane]", "r²SCAN+rVV10": -0.62, "rev-vdW-DF2": -0.49, "optB88-vdW": -0.76}, {"member": "hexyne [3-hexyne]", "r²SCAN+rVV10": -0.44, "rev-vdW-DF2": -0.38, "optB88-vdW": -0.56}], "agreement": {"margin": 0.1, "all methods": {"on_each_member's_sign": {"agree": 2, "disagree": 0}, "on_each_pair's_order": {"agree": 1, "disagree": 0}}, "rev-vdW-DF2 against r²SCAN+rVV10": {"on_each_member's_sign": {"agree": 2, "disagree": 0}, "on_each_pair's_order": {"agree": 1, "disagree": 0}, "mean_difference": 0.095, "mean_absolute_difference_as_percent_of_the_mean_size": 17.9, "mean_absolute_difference_in_changes_between_members_as_percent_of_their_mean_size": 38.9}, "optB88-vdW against r²SCAN+rVV10": {"on_each_member's_sign": {"agree": 2, "disagree": 0}, "on_each_pair's_order": {"agree": 1, "disagree": 0}, "mean_difference": -0.13, "mean_absolute_difference_as_percent_of_the_mean_size": 24.5, "mean_absolute_difference_in_changes_between_members_as_percent_of_their_mean_size": 11.1}}}, {"quantity": "the energy of the fastest reaction's top on the full layer, from the reactants, in eV", "methods_and_checks": ["Plane-wave PAW DFT on slabs in the DFT code. Learned potentials proposed the structures, r²SCAN+rVV10 converged them, and any other method is a single point on those. Energies have no zero-point terms. Each member has the fastest of its searched reactions, by transition-state theory at 250 °C and 10 Pa, so the sort can change along the series. A product can fall back until its by-product leaves, or until a further step uses it up, which is assumed to take a second. An H atom that splits off an arriving molecule on a metal is assumed not to return. The layer is one packing in a small periodic cell, on an ideal slab, and a missing molecule repeats in every cell. A real layer has a range of gaps, and boundaries and dirt, and can spread aside to make room. A co-reactant can also change it, as by hydrolysing a silane's remaining ligands. So these numbers don't say whether a real film grows. No barrier in a layer has been checked against a measurement. Forty cases on layers were searched again, from another seed and with twice the effort. In r²SCAN+rVV10, 76 bound states moved by 0.06 eV on average (5% of the binding), and three were lower by 0.2 to 0.9 eV. 126 reactions' tops moved by 0.15 eV (13% of their mean distance from the gas's level): 12 were lower by 0.2 to 1.3 eV, and 14 higher by 0.2 to 1.0. So the fastest rate at 250 °C moved over a hundredfold on 17 of 75 faces. Both searches share their potentials and their rules for sites, and can miss the same path. These are calculated steps on ideal slabs, and no forecast of whether or where a film grows, even where the methods agree. A rule that we built on such steps called 22 of 50 published cases of selective deposition rightly (44%), where always saying “no selectivity” gets 25. Our oxidised TiN ends in a closed, ordered layer, in which each O is bonded to three Ti, with no terminal OH or open Ti. In r²SCAN+rVV10 at 250 °C, eight inhibitors reacted 3 to 26 decades more slowly on it than on our amorphous TiO₂, so a real, disordered oxide on TiN may be far more reactive."], "members": [{"member": "Si(nPr)(OMe)₃ [trimethoxy(propyl)silane]", "note": "O–H* + HfCl₄ → O–HfCl₃* + HCl. Somewhere on its path other bonds changed too, or an inhibitor was pushed up.", "r²SCAN+rVV10": 0.04, "rev-vdW-DF2": 0.37, "optB88-vdW": 0.1}, {"member": "hexyne [3-hexyne]", "note": "O–H* + HfCl₄ → O–HfCl₃* + HCl. Its top is a constrained structure, and no saddle. The path was still rising at its top, so the true one may be higher, unless that rise was only the springs' strain.", "r²SCAN+rVV10": 1.08, "rev-vdW-DF2": 1.4, "optB88-vdW": 1.18}], "agreement": {"margin": 0.1, "all methods": {"on_each_member's_sign": {"agree": 1, "disagree": 0, "too_close_to_tell": 1}, "on_each_pair's_order": {"agree": 1, "disagree": 0}}, "rev-vdW-DF2 against r²SCAN+rVV10": {"on_each_member's_sign": {"agree": 1, "disagree": 0, "too_close_to_tell": 1}, "on_each_pair's_order": {"agree": 1, "disagree": 0}, "mean_difference": 0.325, "mean_absolute_difference_as_percent_of_the_mean_size": 58.0, "mean_absolute_difference_in_changes_between_members_as_percent_of_their_mean_size": 1.0}, "optB88-vdW against r²SCAN+rVV10": {"on_each_member's_sign": {"agree": 1, "disagree": 0, "too_close_to_tell": 1}, "on_each_pair's_order": {"agree": 1, "disagree": 0}, "mean_difference": 0.08, "mean_absolute_difference_as_percent_of_the_mean_size": 14.3, "mean_absolute_difference_in_changes_between_members_as_percent_of_their_mean_size": 3.8}}}, {"quantity": "the whole precursor's adsorption energy on the layer with one molecule missing, in eV", "methods_and_checks": ["Plane-wave PAW DFT on slabs in the DFT code. Learned potentials proposed the structures, r²SCAN+rVV10 converged them, and any other method is a single point on those. Energies have no zero-point terms. Each member has the fastest of its searched reactions, by transition-state theory at 250 °C and 10 Pa, so the sort can change along the series. A product can fall back until its by-product leaves, or until a further step uses it up, which is assumed to take a second. An H atom that splits off an arriving molecule on a metal is assumed not to return. The layer is one packing in a small periodic cell, on an ideal slab, and a missing molecule repeats in every cell. A real layer has a range of gaps, and boundaries and dirt, and can spread aside to make room. A co-reactant can also change it, as by hydrolysing a silane's remaining ligands. So these numbers don't say whether a real film grows. No barrier in a layer has been checked against a measurement. Forty cases on layers were searched again, from another seed and with twice the effort. In r²SCAN+rVV10, 76 bound states moved by 0.06 eV on average (5% of the binding), and three were lower by 0.2 to 0.9 eV. 126 reactions' tops moved by 0.15 eV (13% of their mean distance from the gas's level): 12 were lower by 0.2 to 1.3 eV, and 14 higher by 0.2 to 1.0. So the fastest rate at 250 °C moved over a hundredfold on 17 of 75 faces. Both searches share their potentials and their rules for sites, and can miss the same path. These are calculated steps on ideal slabs, and no forecast of whether or where a film grows, even where the methods agree. A rule that we built on such steps called 22 of 50 published cases of selective deposition rightly (44%), where always saying “no selectivity” gets 25. Our oxidised TiN ends in a closed, ordered layer, in which each O is bonded to three Ti, with no terminal OH or open Ti. In r²SCAN+rVV10 at 250 °C, eight inhibitors reacted 3 to 26 decades more slowly on it than on our amorphous TiO₂, so a real, disordered oxide on TiN may be far more reactive."], "members": [{"member": "Si(nPr)(OMe)₃ [trimethoxy(propyl)silane]", "r²SCAN+rVV10": -1.57, "rev-vdW-DF2": -1.3, "optB88-vdW": -1.59}, {"member": "hexyne [3-hexyne]", "r²SCAN+rVV10": -0.57, "rev-vdW-DF2": -0.46, "optB88-vdW": -0.69}], "agreement": {"margin": 0.1, "all methods": {"on_each_member's_sign": {"agree": 2, "disagree": 0}, "on_each_pair's_order": {"agree": 1, "disagree": 0}}, "rev-vdW-DF2 against r²SCAN+rVV10": {"on_each_member's_sign": {"agree": 2, "disagree": 0}, "on_each_pair's_order": {"agree": 1, "disagree": 0}, "mean_difference": 0.19, "mean_absolute_difference_as_percent_of_the_mean_size": 17.8, "mean_absolute_difference_in_changes_between_members_as_percent_of_their_mean_size": 16.0}, "optB88-vdW against r²SCAN+rVV10": {"on_each_member's_sign": {"agree": 2, "disagree": 0}, "on_each_pair's_order": {"agree": 1, "disagree": 0}, "mean_difference": -0.07, "mean_absolute_difference_as_percent_of_the_mean_size": 6.5, "mean_absolute_difference_in_changes_between_members_as_percent_of_their_mean_size": 10.0}}}, {"quantity": "the energy of the fastest reaction's top on the layer with one molecule missing, from the reactants, in eV", "methods_and_checks": ["Plane-wave PAW DFT on slabs in the DFT code. Learned potentials proposed the structures, r²SCAN+rVV10 converged them, and any other method is a single point on those. Energies have no zero-point terms. Each member has the fastest of its searched reactions, by transition-state theory at 250 °C and 10 Pa, so the sort can change along the series. A product can fall back until its by-product leaves, or until a further step uses it up, which is assumed to take a second. An H atom that splits off an arriving molecule on a metal is assumed not to return. The layer is one packing in a small periodic cell, on an ideal slab, and a missing molecule repeats in every cell. A real layer has a range of gaps, and boundaries and dirt, and can spread aside to make room. A co-reactant can also change it, as by hydrolysing a silane's remaining ligands. So these numbers don't say whether a real film grows. No barrier in a layer has been checked against a measurement. Forty cases on layers were searched again, from another seed and with twice the effort. In r²SCAN+rVV10, 76 bound states moved by 0.06 eV on average (5% of the binding), and three were lower by 0.2 to 0.9 eV. 126 reactions' tops moved by 0.15 eV (13% of their mean distance from the gas's level): 12 were lower by 0.2 to 1.3 eV, and 14 higher by 0.2 to 1.0. So the fastest rate at 250 °C moved over a hundredfold on 17 of 75 faces. Both searches share their potentials and their rules for sites, and can miss the same path. These are calculated steps on ideal slabs, and no forecast of whether or where a film grows, even where the methods agree. A rule that we built on such steps called 22 of 50 published cases of selective deposition rightly (44%), where always saying “no selectivity” gets 25. Our oxidised TiN ends in a closed, ordered layer, in which each O is bonded to three Ti, with no terminal OH or open Ti. In r²SCAN+rVV10 at 250 °C, eight inhibitors reacted 3 to 26 decades more slowly on it than on our amorphous TiO₂, so a real, disordered oxide on TiN may be far more reactive."], "members": [{"member": "Si(nPr)(OMe)₃ [trimethoxy(propyl)silane]", "note": "O–H* + HfCl₄ → O–HfCl₃* + HCl.", "r²SCAN+rVV10": -0.93, "rev-vdW-DF2": -0.73, "optB88-vdW": -1.02}, {"member": "hexyne [3-hexyne]", "note": "O–H* + HfCl₄ → O–HfCl₃* + HCl.", "r²SCAN+rVV10": -0.11, "rev-vdW-DF2": 0.25, "optB88-vdW": -0.04}], "agreement": {"margin": 0.1, "all methods": {"on_each_member's_sign": {"agree": 1, "disagree": 1}, "on_each_pair's_order": {"agree": 1, "disagree": 0}}, "rev-vdW-DF2 against r²SCAN+rVV10": {"on_each_member's_sign": {"agree": 1, "disagree": 1}, "on_each_pair's_order": {"agree": 1, "disagree": 0}, "mean_difference": 0.28, "mean_absolute_difference_as_percent_of_the_mean_size": 53.8, "mean_absolute_difference_in_changes_between_members_as_percent_of_their_mean_size": 19.5}, "optB88-vdW against r²SCAN+rVV10": {"on_each_member's_sign": {"agree": 1, "disagree": 0, "too_close_to_tell": 1}, "on_each_pair's_order": {"agree": 1, "disagree": 0}, "mean_difference": -0.01, "mean_absolute_difference_as_percent_of_the_mean_size": 15.4, "mean_absolute_difference_in_changes_between_members_as_percent_of_their_mean_size": 19.5}}}]}